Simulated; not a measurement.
{"formula": "BaSbO(BO3)", "space_group": "Pnma", "property": "infrared spectrum", "method": {"name": "r²SCAN, from the harmonic vibrations at Γ and the Born charges", "program": "dft", "known_error": "In our tests of r²SCAN on 200 measured infrared and Raman lines of 41 crystals, half of the frequencies were within 1.6% and nine in ten within 7%, soft ones worst, but no intensity was compared with a measurement."}, "notes": ["By symmetry, the optical modes are 13Ag + 8B1g + 13B2g + 8B3g, seen in Raman spectra alone; 12B1u + 7B2u + 12B3u, seen in infrared spectra alone; and 8Au, seen in neither.", "Only a few kinds of bond are examined in naming a mode's motion, so it may also stretch others.", "The lines are at their harmonic, transverse frequencies. Stability away from Γ wasn't calculated. Intensities are areas, averaged over directions and for a mole of the formula as it's written. A relative one has the largest as 100, and is null where symmetry forbids the line. Brackets give the direction of the field that is absorbed. Only the main shares of the kinetic energy are given.", "The values leave out spin–orbit coupling.", "The remaining notes are on the crystal's structure and ground state.", "The gap in r²SCAN is typically 20 to 30% too narrow, by our tests."], "caution": "Some of these results are doubtful; see the notes after them.", "structure": {"cell": {"a": 8.662, "b": 5.076, "c": 9.824}, "sites": [["Ba", "4c", 0.0063, 0.25, 0.1883], ["Sb", "4c", 0.1964, 0.25, 0.5523], ["B", "4c", 0.298, 0.25, 0.9511], ["O", "4c", 0.3036, 0.25, 0.0908], ["O", "4c", 0.4132, 0.25, 0.5802], ["O", "8d", 0.2061, 0.5101, 0.3856]], "relaxed_in": "r²SCAN", "starting_structure": "a guess, made by putting other elements into another crystal's structure, and relaxing or resizing it with learned potentials"}, "values": {"infrared_active_lines": 31, "strongest_line_cm-1": 1293, "its_intensity_km_per_mol": 1622, "total_intensity_km_per_mol": 4950, "highest_polar_longitudinal_frequency_cm-1": 1367, "lines": [{"frequency_cm-1": 8, "symmetry": "B1g", "relative_intensity": null, "raman_active": true, "kinetic_energy": "Sb 57%, Ba 22%, O 21%"}, {"frequency_cm-1": 34, "symmetry": "Au", "relative_intensity": null, "raman_active": false, "kinetic_energy": "Sb 80%, O 17%"}, {"frequency_cm-1": 38, "symmetry": "B2u (∥ b)", "relative_intensity": 44, "raman_active": false, "kinetic_energy": "O 57%, Sb 37%"}, {"frequency_cm-1": 41, "symmetry": "B3g", "relative_intensity": null, "raman_active": true, "kinetic_energy": "Sb 69%, O 29%"}, {"frequency_cm-1": 61, "symmetry": "Au", "relative_intensity": null, "raman_active": false, "kinetic_energy": "Ba 75%, O 23%"}, {"frequency_cm-1": 62, "symmetry": "B2g", "relative_intensity": null, "raman_active": true, "kinetic_energy": "Sb 56%, Ba 29%"}, {"frequency_cm-1": 65, "symmetry": "Ag", "relative_intensity": null, "raman_active": true, "kinetic_energy": "Sb 45%, Ba 37%, O 16%"}, {"frequency_cm-1": 67, "symmetry": "B3g", "relative_intensity": null, "raman_active": true, "kinetic_energy": "Ba 66%, O 28%"}, {"frequency_cm-1": 71, "symmetry": "B1u (∥ c)", "relative_intensity": 0, "raman_active": false, "kinetic_energy": "Sb 56%, O 25%, Ba 15%"}, {"frequency_cm-1": 77, "symmetry": "Ag", "relative_intensity": null, "raman_active": true, "kinetic_energy": "Sb 41%, Ba 33%, O 21%"}, {"frequency_cm-1": 79, "symmetry": "B1g", "relative_intensity": null, "raman_active": true, "kinetic_energy": "Ba 55%, Sb 31%"}, {"frequency_cm-1": 83, "symmetry": "Au", "relative_intensity": null, "raman_active": false, "kinetic_energy": "O 63%, Ba 21%", "motion": "shifts BO₃ groups"}, {"frequency_cm-1": 84, "symmetry": "B3g", "relative_intensity": null, "raman_active": true, "kinetic_energy": "O 44%, Ba 33%, Sb 17%"}, {"frequency_cm-1": 87, "symmetry": "B3u (∥ a)", "relative_intensity": 0, "raman_active": false, "kinetic_energy": "Ba 71%, Sb 18%"}, {"frequency_cm-1": 93, "symmetry": "B2u (∥ b)", "relative_intensity": 14, "raman_active": false, "kinetic_energy": "Ba 55%, O 26%, Sb 15%"}, {"frequency_cm-1": 95, "symmetry": "B1g", "relative_intensity": null, "raman_active": true, "kinetic_energy": "O 69%, Ba 23%", "motion": "shifts BO₃ groups"}, {"frequency_cm-1": 98, "symmetry": "B3u (∥ a)", "relative_intensity": 0, "raman_active": false, "kinetic_energy": "Sb 59%, Ba 24%, O 15%"}, {"frequency_cm-1": 99, "symmetry": "Ag", "relative_intensity": null, "raman_active": true, "kinetic_energy": "Ba 68%, Sb 22%"}, {"frequency_cm-1": 108, "symmetry": "B2g", "relative_intensity": null, "raman_active": true, "kinetic_energy": "Sb 65%, O 19%"}, {"frequency_cm-1": 113, "symmetry": "B1u (∥ c)", "relative_intensity": 1, "raman_active": false, "kinetic_energy": "Ba 42%, O 36%, Sb 17%"}, {"frequency_cm-1": 125, "symmetry": "B3u (∥ a)", "relative_intensity": 5, "raman_active": false, "kinetic_energy": "Ba 55%, Sb 23%, O 20%"}, {"frequency_cm-1": 127, "symmetry": "B2g", "relative_intensity": null, "raman_active": true, "kinetic_energy": "Ba 69%, Sb 21%"}, {"frequency_cm-1": 131, "symmetry": "Ag", "relative_intensity": null, "raman_active": true, "kinetic_energy": "Ba 51%, O 25%, Sb 21%"}, {"frequency_cm-1": 136, "symmetry": "B1u (∥ c)", "relative_intensity": 2, "raman_active": false, "kinetic_energy": "Ba 69%, Sb 15%, O 15%"}, {"frequency_cm-1": 145, "symmetry": "B2g", "relative_intensity": null, "raman_active": true, "kinetic_energy": "Ba 85%"}, {"frequency_cm-1": 159, "symmetry": "Ag", "relative_intensity": null, "raman_active": true, "kinetic_energy": "O 70%, Sb 19%"}, {"frequency_cm-1": 176, "symmetry": "B2g", "relative_intensity": null, "raman_active": true, "kinetic_energy": "O 87%"}, {"frequency_cm-1": 177, "symmetry": "B1u (∥ c)", "relative_intensity": 4, "raman_active": false, "kinetic_energy": "O 47%, Ba 30%, Sb 20%"}, {"frequency_cm-1": 184, "symmetry": "B3u (∥ a)", "relative_intensity": 0, "raman_active": false, "kinetic_energy": "O 70%, Sb 20%"}, {"frequency_cm-1": 197, "symmetry": "B2u (∥ b)", "relative_intensity": 5, "raman_active": false, "kinetic_energy": "O 98%", "motion": "turns BO₃ groups"}, {"frequency_cm-1": 199, "symmetry": "Au", "relative_intensity": null, "raman_active": false, "kinetic_energy": "O 99%", "motion": "turns BO₃ groups"}, {"frequency_cm-1": 200, "symmetry": "B3g", "relative_intensity": null, "raman_active": true, "kinetic_energy": "O 99%", "motion": "turns BO₃ groups"}, {"frequency_cm-1": 203, "symmetry": "B1g", "relative_intensity": null, "raman_active": true, "kinetic_energy": "O 100%", "motion": "turns BO₃ groups"}, {"frequency_cm-1": 220, "symmetry": "Ag", "relative_intensity": null, "raman_active": true, "kinetic_energy": "O 82%"}, {"frequency_cm-1": 220, "symmetry": "B3u (∥ a)", "relative_intensity": 3, "raman_active": false, "kinetic_energy": "O 83%", "motion": "turns BO₃ groups"}, {"frequency_cm-1": 231, "symmetry": "B1u (∥ c)", "relative_intensity": 1, "raman_active": false, "kinetic_energy": "O 80%"}, {"frequency_cm-1": 236, "symmetry": "B2g", "relative_intensity": null, "raman_active": true, "kinetic_energy": "O 87%"}, {"frequency_cm-1": 260, "symmetry": "Ag", "relative_intensity": null, "raman_active": true, "kinetic_energy": "O 58%, Sb 23%, B 19%", "motion": "shifts BO₃ groups"}, {"frequency_cm-1": 270, "symmetry": "B1u (∥ c)", "relative_intensity": 11, "raman_active": false, "kinetic_energy": "O 52%, Sb 30%, B 17%", "motion": "shifts BO₃ groups"}, {"frequency_cm-1": 272, "symmetry": "B3u (∥ a)", "relative_intensity": 2, "raman_active": false, "kinetic_energy": "O 77%", "motion": "shifts BO₃ groups"}, {"frequency_cm-1": 283, "symmetry": "Au", "relative_intensity": null, "raman_active": false, "kinetic_energy": "O 98%"}, {"frequency_cm-1": 283, "symmetry": "B2g", "relative_intensity": null, "raman_active": true, "kinetic_energy": "O 66%, B 20%", "motion": "shifts BO₃ groups"}, {"frequency_cm-1": 285, "symmetry": "B2u (∥ b)", "relative_intensity": 5, "raman_active": false, "kinetic_energy": "O 98%"}, {"frequency_cm-1": 302, "symmetry": "B3g", "relative_intensity": null, "raman_active": true, "kinetic_energy": "O 98%"}, {"frequency_cm-1": 302, "symmetry": "B1g", "relative_intensity": null, "raman_active": true, "kinetic_energy": "O 98%"}, {"frequency_cm-1": 307, "symmetry": "Ag", "relative_intensity": null, "raman_active": true, "kinetic_energy": "O 85%"}, {"frequency_cm-1": 318, "symmetry": "B2g", "relative_intensity": null, "raman_active": true, "kinetic_energy": "O 78%"}, {"frequency_cm-1": 328, "symmetry": "B1u (∥ c)", "relative_intensity": 5, "raman_active": false, "kinetic_energy": "O 93%"}, {"frequency_cm-1": 346, "symmetry": "B3u (∥ a)", "relative_intensity": 1, "raman_active": false, "kinetic_energy": "O 70%, Sb 17%"}, {"frequency_cm-1": 387, "symmetry": "B2u (∥ b)", "relative_intensity": 12, "raman_active": false, "kinetic_energy": "O 90%", "motion": "turns BO₃ groups"}, {"frequency_cm-1": 387, "symmetry": "B3g", "relative_intensity": null, "raman_active": true, "kinetic_energy": "O 90%", "motion": "turns BO₃ groups"}, {"frequency_cm-1": 390, "symmetry": "Au", "relative_intensity": null, "raman_active": false, "kinetic_energy": "O 89%", "motion": "turns BO₃ groups"}, {"frequency_cm-1": 391, "symmetry": "B1g", "relative_intensity": null, "raman_active": true, "kinetic_energy": "O 89%", "motion": "turns BO₃ groups"}, {"frequency_cm-1": 592, "symmetry": "B3g", "relative_intensity": null, "raman_active": true, "kinetic_energy": "O 89%", "motion": "bends BO₃ groups"}, {"frequency_cm-1": 593, "symmetry": "B1g", "relative_intensity": null, "raman_active": true, "kinetic_energy": "O 89%", "motion": "bends BO₃ groups"}, {"frequency_cm-1": 593, "symmetry": "B2u (∥ b)", "relative_intensity": 8, "raman_active": false, "kinetic_energy": "O 89%", "motion": "bends BO₃ groups"}, {"frequency_cm-1": 594, "symmetry": "Au", "relative_intensity": null, "raman_active": false, "kinetic_energy": "O 89%", "motion": "bends BO₃ groups"}, {"frequency_cm-1": 622, "symmetry": "Ag", "relative_intensity": null, "raman_active": true, "kinetic_energy": "O 94%", "motion": "bends BO₃ groups"}, {"frequency_cm-1": 626, "symmetry": "B1u (∥ c)", "relative_intensity": 7, "raman_active": false, "kinetic_energy": "O 94%", "motion": "bends BO₃ groups"}, {"frequency_cm-1": 637, "symmetry": "B2g", "relative_intensity": null, "raman_active": true, "kinetic_energy": "O 94%", "motion": "bends BO₃ groups"}, {"frequency_cm-1": 644, "symmetry": "B3u (∥ a)", "relative_intensity": 4, "raman_active": false, "kinetic_energy": "O 95%", "motion": "bends BO₃ groups"}, {"frequency_cm-1": 678, "symmetry": "B3u (∥ a)", "relative_intensity": 31, "raman_active": false, "kinetic_energy": "O 75%, B 16%", "motion": "stretches Sb–O"}, {"frequency_cm-1": 680, "symmetry": "B1u (∥ c)", "relative_intensity": 0, "raman_active": false, "kinetic_energy": "O 67%, B 26%", "motion": "stretches Sb–O"}, {"frequency_cm-1": 681, "symmetry": "Ag", "relative_intensity": null, "raman_active": true, "kinetic_energy": "O 66%, B 28%", "motion": "stretches Sb–O"}, {"frequency_cm-1": 683, "symmetry": "B2g", "relative_intensity": null, "raman_active": true, "kinetic_energy": "O 57%, B 38%", "motion": "stretches Sb–O"}, {"frequency_cm-1": 709, "symmetry": "B3u (∥ a)", "relative_intensity": 1, "raman_active": false, "kinetic_energy": "B 62%, O 36%", "motion": "bends BO₃ groups"}, {"frequency_cm-1": 715, "symmetry": "B1u (∥ c)", "relative_intensity": 0, "raman_active": false, "kinetic_energy": "B 52%, O 45%", "motion": "bends BO₃ groups"}, {"frequency_cm-1": 722, "symmetry": "Ag", "relative_intensity": null, "raman_active": true, "kinetic_energy": "B 49%, O 46%", "motion": "bends BO₃ groups"}, {"frequency_cm-1": 737, "symmetry": "B2g", "relative_intensity": null, "raman_active": true, "kinetic_energy": "O 56%, B 37%"}, {"frequency_cm-1": 933, "symmetry": "B3u (∥ a)", "relative_intensity": 0, "raman_active": false, "kinetic_energy": "O 100%", "motion": "stretches B–O symmetrically"}, {"frequency_cm-1": 934, "symmetry": "B2g", "relative_intensity": null, "raman_active": true, "kinetic_energy": "O 100%", "motion": "stretches B–O symmetrically"}, {"frequency_cm-1": 935, "symmetry": "B1u (∥ c)", "relative_intensity": 0, "raman_active": false, "kinetic_energy": "O 100%", "motion": "stretches B–O symmetrically"}, {"frequency_cm-1": 937, "symmetry": "Ag", "relative_intensity": null, "raman_active": true, "kinetic_energy": "O 100%", "motion": "stretches B–O symmetrically"}, {"frequency_cm-1": 1263, "symmetry": "Ag", "relative_intensity": null, "raman_active": true, "kinetic_energy": "B 72%, O 28%", "motion": "stretches B–O antisymmetrically"}, {"frequency_cm-1": 1265, "symmetry": "B1u (∥ c)", "relative_intensity": 37, "raman_active": false, "kinetic_energy": "B 72%, O 28%", "motion": "stretches B–O antisymmetrically"}, {"frequency_cm-1": 1270, "symmetry": "B2g", "relative_intensity": null, "raman_active": true, "kinetic_energy": "B 71%, O 28%", "motion": "stretches B–O antisymmetrically"}, {"frequency_cm-1": 1291, "symmetry": "B1g", "relative_intensity": null, "raman_active": true, "kinetic_energy": "B 78%, O 22%", "motion": "stretches B–O antisymmetrically"}, {"frequency_cm-1": 1292, "symmetry": "Au", "relative_intensity": null, "raman_active": false, "kinetic_energy": "B 78%, O 22%", "motion": "stretches B–O antisymmetrically"}, {"frequency_cm-1": 1293, "symmetry": "B2u (∥ b)", "relative_intensity": 100, "raman_active": false, "kinetic_energy": "B 78%, O 22%", "motion": "stretches B–O antisymmetrically"}, {"frequency_cm-1": 1295, "symmetry": "B3g", "relative_intensity": null, "raman_active": true, "kinetic_energy": "B 78%, O 22%", "motion": "stretches B–O antisymmetrically"}, {"frequency_cm-1": 1298, "symmetry": "B3u (∥ a)", "relative_intensity": 0, "raman_active": false, "kinetic_energy": "B 70%, O 30%", "motion": "stretches B–O antisymmetrically"}]}, "ground_state": {"method": "r²SCAN", "program": "dft", "energy_above_hull_meV_per_atom": 0, "magnetic_order": "none"}, "notes_on_the_results": {"notes": ["The Born charges, as means over directions and each element's atoms, are 2.75 for Ba, 3.19 for Sb, 1.94 for B and −1.97 for O. A line's dipole needn't follow from the mean Born charges, since their principal values run from 2.10 to 4.89 for Sb, from 0.83 to 3.32 for B and from −3.36 to −1.10 for O.", "The polar mode at 38 cm⁻¹ is so soft that a small error in the forces would move it far.", "The lowest vibration at Γ, at 8 cm⁻¹, is too near zero to tell whether the crystal would distort."]}, "run_times": {"this_property": ["r²SCAN DFPT Γ-point phonons, permittivity and Born charges with their ground state (28 atoms, 24 k-points, further k-points of its own for the field's response): 96 s on 16 vCPUs (Intel Xeon)."]}}